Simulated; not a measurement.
{"material": "C2/c ZrMo₂O₈(20-1) on Cmcm BaZnOS(001)", "family": "junctions of semiconductors and insulators", "design": {"substrate": "BaZnOS", "film": "ZrMo2O8", "fit": 1}, "method": "One abrupt interface between two stoichiometric slabs in vacuum, at 0 K, with the film strained to the substrate. Indices are on the axes of each space group's standard setting. Each crystal was relaxed beforehand in r²SCAN+rVV10 in VASP. The learned potential PET-MAD ranked its faces and endings, and with D3 chose the arrangement, and but for magnetic metals and some other magnets set the film's thinning and inner displacements and each slab's far face, which DFT holds as they are. r²SCAN+rVV10 in our DFT code (PAW, 480 eV, dipole correction) relaxed up to 6 Å on each side of the interface, and the same atoms of each slab alone, for up to three pairs of endings. The values are those of the pair with the highest work of separation less the cost of its two cuts, which is the potential's less what the bare slabs gain in DFT. Band edges are those of the unstrained bulk crystals in HSE06, plus any spin–orbit shift from r²SCAN in VASP, lined up by the atoms' potentials in each slab's middle, and followed to the interface along any field there.", "check_against_measurements": {"summary": "The valence offsets were compared with published measurements on 103 pairs, whatever face was measured, and the conduction offsets on 40, many of them derived from measured gaps. They were 0.91 and 0.93 eV off (root mean square). Half of the valence offsets were within 0.38 eV, but 19 missed by over 1 eV, and the worst by 3.9 eV. Sorted afterwards, those with a face that is said to be made neutral by a partly filled plane, or with a warning of a field, did no better than predicting no change, and those with a gap of over 6 eV were about 1.2 eV off. The work and the dipole are unchecked. About a fifth of the library was added after this comparison: most of its magnets, ordered alloys and semimetals, every crystal of over 24 atoms, and those with Pr, Nd or a noble gas.", "properties": {"valence offset": {"bar": "missed, with a mean error in a change of 0.92 eV, against a bar of 0.35 and 1.76 for predicting no change", "least_change_taken_as_resolved": "0.95 eV"}, "conduction offset": {"bar": "missed, with a mean error in a change of 0.70 eV, against a bar of 0.35 and 1.42 for predicting no change", "least_change_taken_as_resolved": "0.95 eV"}}}, "known_limit": "Our DFT code often warns that a k-mesh, which is shifted off Γ, lacks the crystal's symmetry. For 107 bulk crystals with that warning, the HSE06 gaps were within 0.1 eV of VASP's. Its effect on the slabs is untested.", "warnings": ["Nothing tests how far the two crystals would react in time, or whether this interface could be grown. Other faces, endings or oxygen contents can give very different values."], "caution": "Some of these results are doubtful; see the notes after them.", "substrate": {"formula": "BaZnOS", "space_group": "Cmcm", "lattice_lengths_A": [3.932, 12.838, 6.094], "face": "(001)", "cells_in_the_ending": 2, "outer_planes_before_relaxing": "BaZnS, O₂ at 1.5 Å", "on_the_relaxed_bare_face": "each element's outermost atom lies at a depth of 0.0 Å for S, 0.6 Å for Ba, 0.6 Å for Zn and 1.7 Å for O", "hse06_gap_eV": 3.38, "r2scan_rvv10_gap_without_spin_orbit_coupling_eV": 2.62, "spin_orbit_coupling_included": true, "bare_ionisation_energy_eV": 4.81, "bare_electron_affinity_eV": 1.43}, "film": {"formula": "ZrMo2O8", "space_group": "C2/c", "lattice_lengths_A": [11.479, 7.852, 7.46], "face": "(20-1)", "cells_in_the_ending": 1, "outer_planes_before_relaxing": "O, O₃ at 0.6 Å, Mo at 0.9 Å, Zr at 1.4 Å (the cut goes through a plane of O₂, and leaves it partly filled, with O)", "on_the_relaxed_bare_face": "each element's outermost atom lies at a depth of 0.0 Å for O, 1.6 Å for Mo and 2.0 Å for Zr", "note": "The lattice lengths are the unstrained crystal's, and the bare levels the strained film's.", "hse06_gap_eV": 4.33, "r2scan_rvv10_gap_without_spin_orbit_coupling_eV": 3.3, "spin_orbit_coupling_included": true, "bare_ionisation_energy_eV": 9.47, "bare_electron_affinity_eV": 5.14}, "fit": "2 cells of ZrMo₂O₈(20-1) on 4 of BaZnOS(001), with [010] along [100], in 101.0 Å² and 250 atoms; the film is strained by +0.1% and −2.0% in the plane and +1.0% along its normal", "values": {"valence_offset_eV": -3.59, "conduction_offset_eV": -2.64, "work_of_separation_J_per_m2": 0.78, "shortest_distance_across_A": 2.08, "interface_dipole_eV": 1.07, "alignment": "staggered (type II), with the lower conduction edge in ZrMo₂O₈ and the higher valence edge in BaZnOS"}, "standard_errors": {"valence_offset_eV": 0.2, "conduction_offset_eV": 0.2, "interface_dipole_eV": 0.2}, "definitions": {"valence_offset_eV": "The film's valence edge less the substrate's.", "conduction_offset_eV": "The film's conduction edge less the substrate's.", "work_of_separation_J_per_m2": "The energy to part the interface into two relaxed slabs, with the film still strained.", "shortest_distance_across_A": "The shortest distance between an atom of the substrate and one of the film.", "interface_dipole_eV": "How far joining raises the film's levels against the substrate's, from where a common vacuum level puts them.", "standard_errors": "Rough allowances for tied endings, a field in a slab, charge in r²SCAN's bands or a semimetal's gap on the k-mesh. They aren't statistical, and leave out the method's own error."}, "search": ["the learned potential PET-MAD, with D3's dispersion, relaxed 32 placings, and has a work of separation of 0.95 J/m² for this one", "BaZnOS(001) is made neutral by a partly filled outer plane, and ends, before relaxing and in 2 cells of its face, in BaZnS, O₂ at 1.5 Å", "ZrMo₂O₈ ends, before relaxing and in one cell of its face, in O, O₃ at 0.6 Å, Mo at 0.9 Å, Zr at 1.4 Å (the cut goes through a plane of O₂, and leaves it partly filled, with O)"], "other_endings": [], "bonding": "shortest distance across 2.08 Å (O–Zn, the film's atom first); contacts within 1.17 times their covalent radii and 0.7 Å of both atoms' shortest: O–Zn 2.0 per nm² at 2.08–2.10 Å, Zr–S 2.0 per nm² at 2.50–2.64 Å, O–Ba 5.0 per nm² at 2.62–3.20 Å", "structure": {"cell_A": [[7.864, 0.0, 0.0], [0.0, 12.838, 0.0], [0.0, 0.0, 53.76]], "symbols": "Ba Zn S O O Ba Zn S Ba Zn S O O Ba Zn S Ba Zn S O O Ba Zn S Ba Zn S O O Ba Zn S Ba Zn S O O Ba Zn S Ba Zn S O O Ba Zn S Ba Zn S O O Ba Zn S Ba Zn S O O Ba Zn S Ba Zn S O O Ba Zn S Ba Zn S O O Ba Zn S Ba Zn S O O Ba Zn S Ba Zn S O O Ba Zn S O O O O Mo Zr Mo O O O O O O O O Mo Zr Mo O O O O O O O O Mo Zr Mo O O O O O O O O Mo Zr Mo O O O O O O O O Mo Zr Mo O O O O O O O O Mo Zr Mo O O O O O O O O Mo Zr Mo O O O O O O O O Mo Zr Mo O O O O O O O O Mo Zr Mo O O O O O O O O Mo Zr Mo O O O O O O O O Mo Zr Mo O O O O O O O O Mo Zr Mo O O O O O O O O Mo Zr Mo O O O O O O O O Mo Zr Mo O O O O", "substrate_atoms": 96, "positions_from_the_learned_potential_A": [[7.86, 7.71, 7.66], [3.93, 11.32, 7.64], [1.96, 10.24, 7.07], [7.86, 12.43, 9.12], [1.96, 6.51, 8.79], [1.97, 11.47, 10.48], [1.96, 7.62, 10.42], [7.86, 8.87, 10.45], [3.94, 4.92, 10.41], [0.0, 1.18, 10.26], [1.97, 2.44, 10.29], [7.86, 0.07, 12.0], [1.96, 6.35, 11.89], [0.0, 7.79, 13.46], [3.93, 11.57, 13.46], [1.97, 10.35, 13.46], [1.97, 1.37, 13.46], [1.97, 5.16, 13.46], [3.93, 3.94, 13.46], [0.0, 0.0, 14.98], [1.97, 6.42, 14.98], [1.97, 11.47, 16.5], [1.97, 7.68, 16.5], [0.0, 8.9, 16.5], [3.93, 5.05, 16.5], [0.0, 1.26, 16.5], [1.97, 2.48, 16.5], [0.0, 0.0, 18.03], [1.97, 6.42, 18.03], [0.0, 7.79, 19.55], [3.93, 11.57, 19.55], [1.97, 10.35, 19.55], [1.97, 1.37, 19.55], [1.97, 5.16, 19.55], [3.93, 3.94, 19.55], [7.84, 0.06, 20.96], [1.98, 6.47, 21.03], [1.95, 11.4, 22.68], [2.01, 7.63, 22.78], [0.02, 8.83, 22.68], [3.95, 5.04, 22.57], [7.83, 1.23, 22.53], [1.94, 2.49, 22.55], [7.82, 12.76, 23.94], [2.05, 6.09, 24.02], [1.78, 1.25, 25.41], [2.63, 5.83, 25.77], [4.03, 4.0, 26.18], [3.93, 7.71, 7.66], [7.86, 11.32, 7.64], [5.89, 10.24, 7.07], [3.93, 12.43, 9.12], [5.89, 6.51, 8.79], [5.9, 11.47, 10.48], [5.9, 7.62, 10.42], [3.93, 8.87, 10.45], [0.0, 4.92, 10.41], [3.93, 1.18, 10.26], [5.9, 2.44, 10.29], [3.93, 0.07, 12.0], [5.89, 6.35, 11.89], [3.93, 7.79, 13.46], [7.86, 11.57, 13.46], [5.9, 10.35, 13.46], [5.9, 1.37, 13.46], [5.9, 5.16, 13.46], [0.0, 3.94, 13.46], [3.93, 0.0, 14.98], [5.9, 6.42, 14.98], [5.9, 11.47, 16.5], [5.9, 7.68, 16.5], [3.93, 8.9, 16.5], [7.86, 5.05, 16.5], [3.93, 1.26, 16.5], [5.9, 2.48, 16.5], [3.93, 0.0, 18.03], [5.9, 6.42, 18.03], [3.93, 7.79, 19.55], [7.86, 11.57, 19.55], [5.9, 10.35, 19.55], [5.9, 1.37, 19.55], [5.9, 5.16, 19.55], [0.0, 3.94, 19.55], [3.93, 0.05, 20.97], [5.89, 6.5, 20.99], [5.9, 11.39, 22.61], [5.92, 7.61, 22.72], [3.96, 8.85, 22.68], [0.08, 5.06, 22.65], [3.9, 1.23, 22.54], [5.87, 2.49, 22.57], [3.84, 12.77, 23.97], [5.94, 6.03, 23.88], [5.74, 1.04, 25.36], [5.96, 5.14, 25.48], [7.46, 3.58, 26.3], [3.44, 11.49, 46.69], [5.21, 6.13, 45.4], [6.42, 0.34, 45.88], [7.78, 10.28, 45.99], [7.59, 11.82, 45.22], [5.54, 1.88, 44.87], [3.49, 11.62, 45.02], [3.85, 0.74, 44.7], [2.35, 10.18, 44.4], [5.07, 11.1, 44.63], [7.65, 11.38, 43.47], [6.93, 1.21, 43.54], [5.59, 8.5, 43.04], [4.53, 2.41, 43.04], [2.76, 12.23, 42.99], [3.09, 1.24, 42.72], [5.32, 4.39, 42.27], [7.19, 1.1, 41.76], [2.86, 9.43, 41.59], [0.68, 12.72, 41.41], [5.79, 0.39, 41.18], [3.1, 1.1, 40.96], [7.84, 10.19, 40.82], [5.24, 10.82, 40.3], [2.45, 11.4, 40.25], [4.18, 8.25, 40.1], [3.77, 10.15, 39.85], [5.65, 6.86, 39.45], [7.7, 10.02, 39.06], [0.24, 11.91, 38.81], [6.38, 8.78, 38.65], [5.22, 2.85, 38.64], [3.89, 9.96, 38.08], [3.18, 12.66, 38.03], [5.77, 0.52, 37.48], [4.62, 7.43, 37.46], [6.83, 10.71, 37.3], [7.23, 12.61, 37.05], [5.35, 9.34, 36.67], [3.3, 12.48, 36.26], [6.82, 7.96, 36.01], [4.61, 11.23, 35.87], [1.83, 11.8, 35.82], [7.08, 12.44, 35.29], [3.91, 8.68, 35.24], [5.24, 2.9, 34.71], [6.38, 9.89, 34.66], [4.18, 0.32, 34.52], [3.77, 2.22, 34.27], [5.65, 11.77, 33.86], [3.77, 8.51, 33.48], [4.17, 10.4, 33.22], [6.38, 0.85, 33.07], [5.22, 7.76, 33.05], [3.9, 2.06, 32.48], [7.22, 11.19, 32.49], [1.92, 11.85, 31.9], [4.66, 12.32, 31.93], [6.88, 2.76, 31.63], [3.35, 11.1, 31.48], [5.3, 1.43, 31.09], [7.18, 10.98, 30.75], [6.78, 0.04, 30.42], [4.67, 3.31, 30.15], [5.69, 10.25, 30.47], [3.15, 10.96, 29.64], [3.91, 0.61, 29.76], [5.23, 8.14, 28.96], [6.25, 1.91, 28.78], [0.22, 11.58, 28.98], [7.62, 0.64, 28.64], [5.81, 3.92, 28.25], [3.83, 12.51, 28.21], [3.71, 1.02, 27.11], [2.52, 11.44, 27.28], [5.41, 11.93, 27.89], [7.7, 0.32, 26.93], [7.37, 5.07, 46.69], [1.27, 12.55, 45.4], [2.48, 6.76, 45.88], [3.84, 3.86, 45.99], [3.65, 5.4, 45.22], [1.61, 8.3, 44.87], [7.42, 5.21, 45.02], [7.78, 7.16, 44.7], [6.28, 3.76, 44.4], [1.14, 4.68, 44.63], [3.71, 4.96, 43.47], [3.0, 7.62, 43.54], [1.66, 2.08, 43.04], [0.6, 8.83, 43.04], [6.69, 5.81, 42.99], [7.02, 7.66, 42.72], [1.39, 10.81, 42.27], [3.26, 7.51, 41.76], [6.79, 3.01, 41.59], [4.61, 6.31, 41.41], [1.86, 6.81, 41.18], [7.03, 7.52, 40.96], [3.91, 3.77, 40.82], [1.31, 4.41, 40.3], [6.38, 4.98, 40.25], [0.25, 1.83, 40.1], [7.7, 3.73, 39.85], [1.72, 0.44, 39.45], [3.77, 3.6, 39.06], [4.17, 5.5, 38.81], [2.45, 2.36, 38.65], [1.29, 9.27, 38.64], [7.82, 3.54, 38.08], [7.11, 6.24, 38.03], [1.84, 6.94, 37.48], [0.68, 1.01, 37.46], [2.9, 4.3, 37.3], [3.29, 6.19, 37.05], [1.42, 2.93, 36.67], [7.23, 6.06, 36.26], [2.89, 1.54, 36.01], [0.68, 4.81, 35.87], [5.76, 5.38, 35.82], [3.15, 6.02, 35.29], [7.84, 2.26, 35.24], [1.31, 9.31, 34.71], [2.45, 3.47, 34.66], [0.25, 6.74, 34.52], [7.7, 8.64, 34.27], [1.72, 5.35, 33.86], [7.7, 2.09, 33.48], [0.24, 3.99, 33.22], [2.45, 7.27, 33.07], [1.29, 1.34, 33.05], [7.83, 8.43, 32.5], [3.23, 4.73, 32.41], [5.84, 5.4, 31.77], [0.74, 5.87, 31.85], [2.92, 9.21, 31.68], [7.29, 4.64, 31.4], [1.45, 7.8, 31.12], [3.41, 4.61, 30.65], [2.98, 6.5, 30.4], [0.61, 9.68, 30.35], [1.96, 3.9, 30.17], [7.22, 4.52, 29.61], [0.02, 7.14, 29.66], [1.21, 1.41, 28.98], [2.4, 8.37, 29.04], [4.44, 5.39, 28.95], [3.88, 7.2, 28.63], [1.53, 10.12, 28.42], [7.85, 7.11, 27.9], [0.24, 8.84, 27.35], [6.43, 6.21, 27.33], [1.33, 6.17, 27.33], [3.72, 7.18, 26.89]], "relaxed_positions_A": [[7.86, 7.71, 7.66], [3.93, 11.32, 7.64], [1.96, 10.24, 7.07], [7.86, 12.43, 9.12], [1.96, 6.51, 8.79], [1.97, 11.47, 10.48], [1.96, 7.62, 10.42], [7.86, 8.87, 10.45], [3.94, 4.92, 10.41], [0.0, 1.18, 10.26], [1.97, 2.44, 10.29], [7.86, 0.07, 12.0], [1.96, 6.35, 11.89], [0.0, 7.79, 13.46], [3.93, 11.57, 13.46], [1.97, 10.35, 13.46], [1.97, 1.37, 13.46], [1.97, 5.16, 13.46], [3.93, 3.94, 13.46], [0.0, 0.0, 14.98], [1.97, 6.42, 14.98], [1.97, 11.47, 16.5], [1.97, 7.68, 16.5], [0.0, 8.9, 16.5], [3.93, 5.05, 16.5], [0.0, 1.26, 16.5], [1.97, 2.48, 16.5], [0.0, 0.0, 18.03], [1.97, 6.42, 18.03], [0.0, 7.79, 19.55], [3.93, 11.57, 19.55], [1.97, 10.35, 19.55], [1.97, 1.37, 19.55], [1.97, 5.16, 19.55], [3.93, 3.94, 19.55], [7.84, 0.0, 21.02], [1.98, 6.45, 21.07], [1.96, 11.36, 22.61], [2.01, 7.61, 22.78], [0.02, 8.81, 22.77], [3.95, 5.02, 22.53], [7.84, 1.21, 22.54], [1.94, 2.49, 22.56], [7.83, 12.76, 23.98], [2.06, 6.08, 24.04], [1.83, 1.18, 25.34], [2.67, 5.85, 25.75], [4.02, 4.01, 26.26], [3.93, 7.71, 7.66], [7.86, 11.32, 7.64], [5.89, 10.24, 7.07], [3.93, 12.43, 9.12], [5.89, 6.51, 8.79], [5.9, 11.47, 10.48], [5.9, 7.62, 10.42], [3.93, 8.87, 10.45], [0.0, 4.92, 10.41], [3.93, 1.18, 10.26], [5.9, 2.44, 10.29], [3.93, 0.07, 12.0], [5.89, 6.35, 11.89], [3.93, 7.79, 13.46], [7.86, 11.57, 13.46], [5.9, 10.35, 13.46], [5.9, 1.37, 13.46], [5.9, 5.16, 13.46], [0.0, 3.94, 13.46], [3.93, 0.0, 14.98], [5.9, 6.42, 14.98], [5.9, 11.47, 16.5], [5.9, 7.68, 16.5], [3.93, 8.9, 16.5], [7.86, 5.05, 16.5], [3.93, 1.26, 16.5], [5.9, 2.48, 16.5], [3.93, 0.0, 18.03], [5.9, 6.42, 18.03], [3.93, 7.79, 19.55], [7.86, 11.57, 19.55], [5.9, 10.35, 19.55], [5.9, 1.37, 19.55], [5.9, 5.16, 19.55], [0.0, 3.94, 19.55], [3.95, -0.01, 21.04], [5.9, 6.48, 21.03], [5.91, 11.34, 22.54], [5.92, 7.59, 22.73], [3.96, 8.84, 22.77], [0.08, 5.05, 22.58], [3.9, 1.21, 22.55], [5.88, 2.48, 22.62], [3.81, 12.79, 24.03], [5.94, 5.99, 23.89], [5.79, 0.93, 25.31], [5.98, 5.07, 25.45], [7.44, 3.54, 26.39], [3.43, 11.5, 46.71], [5.2, 6.14, 45.42], [6.41, 0.35, 45.9], [7.77, 10.29, 46.01], [7.58, 11.83, 45.23], [5.53, 1.89, 44.88], [3.48, 11.64, 45.03], [3.84, 0.75, 44.72], [2.34, 10.19, 44.42], [5.06, 11.11, 44.64], [7.64, 11.39, 43.49], [6.92, 1.22, 43.55], [5.58, 8.51, 43.06], [4.52, 2.42, 43.05], [2.75, 12.24, 43.01], [3.08, 1.26, 42.74], [5.31, 4.4, 42.29], [7.18, 1.11, 41.77], [2.85, 9.45, 41.61], [0.67, 12.74, 41.43], [5.78, 0.4, 41.2], [3.09, 1.11, 40.98], [7.84, 10.2, 40.84], [5.23, 10.84, 40.31], [2.44, 11.41, 40.26], [4.17, 8.26, 40.12], [3.76, 10.16, 39.87], [5.64, 6.88, 39.46], [7.69, 10.03, 39.08], [0.23, 11.93, 38.82], [6.37, 8.79, 38.67], [5.21, 2.87, 38.65], [3.88, 9.97, 38.1], [3.17, 12.67, 38.04], [5.77, 0.53, 37.49], [4.61, 7.44, 37.48], [6.82, 10.73, 37.32], [7.22, 12.62, 37.07], [5.34, 9.36, 36.68], [3.29, 12.49, 36.28], [6.81, 7.97, 36.03], [4.61, 11.24, 35.88], [1.82, 11.81, 35.83], [7.08, 12.45, 35.3], [3.9, 8.69, 35.26], [5.23, 2.91, 34.73], [6.38, 9.9, 34.68], [4.17, 0.33, 34.54], [3.76, 2.23, 34.28], [5.64, 11.79, 33.88], [3.76, 8.52, 33.49], [4.16, 10.42, 33.24], [6.37, 0.86, 33.08], [5.21, 7.78, 33.07], [3.89, 2.08, 32.51], [7.2, 11.19, 32.53], [1.87, 11.83, 31.88], [4.62, 12.34, 31.97], [6.87, 2.77, 31.67], [3.33, 11.1, 31.48], [5.28, 1.43, 31.06], [7.19, 11.0, 30.78], [6.79, 0.05, 30.48], [4.61, 3.31, 30.21], [5.68, 10.29, 30.49], [3.14, 10.95, 29.67], [3.92, 0.6, 29.77], [5.27, 8.14, 29.0], [6.26, 1.95, 28.89], [0.23, 11.61, 29.03], [7.65, 0.69, 28.71], [5.78, 3.92, 28.22], [3.83, 12.53, 28.2], [3.75, 1.04, 27.11], [2.51, 11.47, 27.31], [5.4, 11.91, 27.89], [7.75, 0.38, 27.01], [7.36, 5.09, 46.71], [1.27, 12.56, 45.42], [2.47, 6.77, 45.9], [3.84, 3.87, 46.01], [3.65, 5.42, 45.23], [1.6, 8.31, 44.88], [7.41, 5.22, 45.03], [7.77, 7.17, 44.72], [6.27, 3.78, 44.42], [1.13, 4.69, 44.64], [3.71, 4.98, 43.49], [2.99, 7.64, 43.55], [1.65, 2.09, 43.06], [0.59, 8.84, 43.05], [6.68, 5.82, 43.01], [7.01, 7.67, 42.74], [1.38, 10.82, 42.29], [3.25, 7.53, 41.77], [6.78, 3.03, 41.61], [4.6, 6.32, 41.43], [1.85, 6.82, 41.2], [7.02, 7.53, 40.98], [3.9, 3.78, 40.84], [1.3, 4.42, 40.31], [6.38, 4.99, 40.26], [0.24, 1.84, 40.12], [7.69, 3.74, 39.87], [1.71, 0.46, 39.46], [3.76, 3.61, 39.08], [4.16, 5.51, 38.82], [2.44, 2.37, 38.67], [1.28, 9.29, 38.65], [7.81, 3.55, 38.1], [7.1, 6.25, 38.04], [1.83, 6.95, 37.49], [0.68, 1.02, 37.48], [2.89, 4.31, 37.32], [3.28, 6.21, 37.07], [1.41, 2.94, 36.68], [7.22, 6.07, 36.28], [2.88, 1.55, 36.03], [0.67, 4.82, 35.88], [5.75, 5.39, 35.83], [3.14, 6.03, 35.3], [7.84, 2.27, 35.26], [1.3, 9.33, 34.73], [2.44, 3.48, 34.68], [0.24, 6.75, 34.54], [7.69, 8.65, 34.28], [1.71, 5.37, 33.88], [7.69, 2.1, 33.49], [0.23, 4.0, 33.24], [2.44, 7.28, 33.08], [1.28, 1.36, 33.07], [7.83, 8.46, 32.53], [3.18, 4.74, 32.44], [5.79, 5.39, 31.81], [0.71, 5.91, 31.89], [2.91, 9.22, 31.72], [7.26, 4.66, 31.43], [1.43, 7.8, 31.11], [3.38, 4.64, 30.67], [2.98, 6.53, 30.45], [0.59, 9.68, 30.35], [1.92, 3.96, 30.18], [7.17, 4.54, 29.65], [0.04, 7.12, 29.68], [1.25, 1.43, 29.09], [2.41, 8.4, 29.06], [4.42, 5.4, 29.0], [3.89, 7.23, 28.67], [1.5, 10.13, 28.4], [7.83, 7.11, 27.9], [0.21, 8.85, 27.38], [6.42, 6.18, 27.37], [1.31, 6.2, 27.32], [3.73, 7.19, 26.94]], "largest_force_eV_per_A": 0.045}, "notes_on_the_results": {"warnings": ["BaZnOS's bare levels, and so the dipole, are those of its partly filled plane, and may be far from a real surface's. So may the line-up, where the crystals hardly bond.", "ZrMo₂O₈'s bare levels, and so the dipole, are those of its partly filled plane, and may be far from a real surface's. So may the line-up, where the crystals hardly bond.", "In r²SCAN's narrower gaps the two crystals' bands overlap, so charge that passes between them may make the offsets too small.", "The joined cell has rearranged, moving an atom of O in ZrMo₂O₈ by 1.6 Å, and another search could end elsewhere.", "The crystals have begun to react or mix, and the values include that. These atoms have lost at least half of their shortest bonds to their own crystal, and are bonded to the other: 1 S of BaZnOS (from Zn to Zr).", "Alone, the slab of ZrMo₂O₈ has rearranged, moving an atom of O by 1.4 Å, much as in the joined cell. Its bare levels are that slab's, and the work is measured against it."]}, "run_times": ["structure search with the learned potential PET-MAD and D3 (250 atoms): 930 s on 16 vCPUs (AMD EPYC).", "r²SCAN+rVV10 potentials and edges of a bulk crystal in our DFT code, 2 runs (8 to 22 atoms): 7 to 9 s each on 16 vCPUs (AMD EPYC, Intel Xeon).", "HSE06 band edges of a bulk crystal in our DFT code (8 atoms): 10 s on 16 vCPUs (AMD EPYC).", "HSE06 band edges of a bulk crystal in our DFT code (22 atoms): 20 s on 60 vCPUs (AMD EPYC).", "r²SCAN+rVV10 relaxation of a slab in our DFT code, 3 runs (96 to 250 atoms): 85 to 1,270 s each on 16 vCPUs (AMD EPYC, Intel Xeon).", "r²SCAN+rVV10 single point of a slab in our DFT code (250 atoms): 175 s on 60 vCPUs (AMD EPYC).", "r²SCAN+rVV10 single point of a slab in our DFT code, 2 runs (96 to 154 atoms): 123 to 191 s each on 16 vCPUs (Intel Xeon)."]}